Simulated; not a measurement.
{"film": "amorphous In–Ga–Zn oxide (In:Ga:Zn = 5:1:3)", "defect": "one added O", "series": "Added O atoms in amorphous In–Ga–Zn oxide (In:Ga:Zn = 5:1:3), from site to site", "method": "Plane-wave PAW DFT in our DFT code, at the one k-point (¼, ¼, ¼) and at the film's own fixed lattice. r²SCAN found the structures, with the middle of a smooth cutoff at 330 eV in the searches and then at 540 eV. HSE06, DD-PBE0 and HISS are single points at those structures, at 510 eV. DD-PBE0 has 1/ε∞ = 0.255 of exact exchange, by the film's calculated ε∞, and HISS is a double range-separated hybrid. An even number of electrons was relaxed without spin, and then tested for a lower magnetic state in r²SCAN, but in the hybrids only at a peroxide's saddles with a narrow gap. \"HSE06, relaxed\" is no single point, but has each structure converged again in HSE06. At each charge DFT relaxed starting structures about the site. Where a first round of those gave a form of the wanted sort, with an even number of electrons, a learned potential proposed more. The lowest form of that sort was taken, which needn't be the lowest in the cell. Where hops were searched, it then settled, step by step, into any lower minimum that it reaches with its charge kept, either over less than 0.2 eV or, if that minimum is no hop away, by a way no higher than its lowest hop. The film wasn't annealed about it. At −2 the added O is an oxide ion like the rest, and is taken to be the one that is left over when all O are matched to the perfect film's sites by the least movement. At 0 two O are bonded, as a peroxide. The first starts lay within about 3.5 Å of the chosen O, and were followed wherever they relaxed to. The charge −1, which has one hole within 4.2 Å of the added O, was searched from their forms. A single hole counts as trapped if two atoms have at least 0.45 of its spin in r²SCAN, by Hirshfeld's moments. r²SCAN tends to spread a hole, and to distort the film too little about it. It may find none where a hybrid would, and the hybrids' single points may bind one too weakly. That, or a missed form, would make the correlation energy U too low. So a hole was also relaxed in HSE06 directly, with the metals pushed back from one O near the defect, and the spin set there. It began from r²SCAN's lowest minimum, or from the form with no hole, and r²SCAN's starts may include its result. In \"HSE06, relaxed\", levels and comparisons between sites take the lower of the two forms, unless that hole went over 4.2 Å away. Where it's over 0.1 eV the lower, those comparisons leave out the other methods' values that involve this charge, as a film's means always do. They leave out those values in every method where HSE06's hole didn't stay at the defect, and r²SCAN's lies over 0.2 eV above one that spread or went elsewhere. A hop moves the defect by over 1.5 Å, or changes which anions are bonded to each other. It keeps its charge all the way, and in r²SCAN has a barrier back of at least 0.15 eV. Ways on which the charge leaves for a band weren't aimed at, and don't count. An oxide ion often moves by pushing on the next, so any O within 3 Å of it may make that move. But where the spare's own place moves no more than 1.5 Å, it's called a rearrangement, and isn't ranked among the ion's hops. A peroxide's paths were searched without spin, so a lower one on which its two holes part would be missed. A hop's barrier is r²SCAN's highest saddle over the start, with no zero-point energy or correction for images. Where it has several, those within 0.1 eV of that one were tested too, and some lower ones, as where its prefactor is large. So was every saddle at which a peroxide's bond is over 1.6 Å long, or shared with a third O, as the hybrids raise those. Its rate adds the waiting time over any of them that lengthens the wait by a quarter or more in some method. An untested one may still be the slowest. A rate is along that one way, and counts no time in any minimum but the start. A hop's end may fall further. A single hop may be undone, so these aren't the activation energies of diffusion. Climbing-image nudged elastic bands (NEBs) ran towards the likeliest neighbouring minima. A saddle was sought at each hump, and any that converged was relaxed down both sides, until saddles, or NEBs with no hump, joined the two ends, or a few rounds had run. The lowest hops found are given, with each sort of end in turn. Rates are from harmonic transition-state theory with quantum modes and no thermal expansion, times Skodje and Truhlar's tunnelling factor for a parabolic barrier. A prefactor is one saddle's rate divided by exp(−barrier/kT), so it includes the zero-point energy, which the barrier leaves out. Every method's rate has r²SCAN's prefactor, in which any other mode within 15 cm⁻¹ of zero counts as 15. The modes are the whole cell's, at the lower cutoff. Structures and charges are r²SCAN's. A way that was still unjoined after a few rounds of NEBs was dropped, unless those put it under every joined hop, in which case more were run. In, Ga and Zn count as bonded to O, F or N within 2.65, 2.35 and 2.5 Å, and to Cl within 0.35 more. Two anions are bonded within 2.1 Å, or 2.3 with Cl. A metal's count of O leaves out an added O₂. Its bond to O is broken or made if it passes that length by 0.15 Å on both sides.", "film's_making": "The film is modelled by 6 cubic, periodic and stoichiometric cells of 168 atoms, with no surface and no hydrogen of their own. A learned potential cooled each from a melt, at 10 K/ps from 1,900 to 700 K, at no pressure. 2 more of this film's cells were dropped for beginning to crystallise. r²SCAN relaxed the cells to zero pressure, though a cube keeps a shear stress of about 1 GPa, and aged them: it put a vacancy (neutral, and +2) or a proton at each O, or a hydride beside each metal atom, relaxed, undid that and relaxed again, and kept any form that was over 0.04 eV lower with no O–O or metal–metal bond. A wider search can still find lower ones. A sputtered or ALD film isn't made so, and its structure may differ.", "known_errors": "At 14 sites of seven such defects in two compositions, r²SCAN's search was repeated with about twice the starts and paths. Two, of F and Cl in an O's place, found lower starts and hadn't ended. Of the others' 14 lowest barriers, eight stayed within 0.05 eV, and six fell, by 3 to 23%, so a lower hop is often missed. Converged again in cells four times as large, in r²SCAN at the lower cutoff, 13 barriers moved by 0.06 eV (root mean square; 4% of their mean), and one of them by about 20%. Another, which moves 26 atoms, didn't converge there. At the same structures, 94 r²SCAN barriers, none of them O₂'s, differed in VASP by 0.05 eV (root mean square; 4% of their mean), and the oxide ion's by 9%. Against the RPA at the same structures, 131 barriers of F, Cl, N₂ and the oxide ion differed by 8% in r²SCAN, 4% in HSE06, 5% in DD-PBE0 and 14% in HISS (root mean squares, over their mean of 1.3 eV). But 31 of a peroxide were on average 5% under the RPA's in r²SCAN, and 28% over it in HSE06, 33% in DD-PBE0 and 55% in HISS. These defects' prefactors weren't tested, and nor was the harmonic approximation.", "lab_check": "We know of no measured barrier or rate that is surely this defect's, so these values are unchecked.", "cell": {"atoms": "In40 Ga8 Zn24 O96", "side_Å": 12.89, "film's_density_g/cm³": 6.31}, "site": "cell 6, site 143, an O that was chosen at random, apart from its cell's others", "charges": [{"charge": "−2", "start": {"it_is": "an oxide ion", "its_anions": [{"atom": "O", "its_metals_(and_how_many_O_each_has)": "Zn at 1.89 Å (5 O), Zn at 2.01 Å (5 O), In at 2.09 Å (6 O)", "Bader_charge_e": -1.28}]}, "other_charges'_lowest_forms,_with_electrons_at_the_conduction_edge": {"0": {"away_Å": 4.7, "over_this_start,_with_that_move_but_no_barrier_eV": {"r²SCAN": 1.21, "HSE06": 1.59, "DD-PBE0": 2.24, "HISS": 2.59, "HSE06, relaxed": 1.66}}, "−1": {"away_Å": 0.2, "over_this_start,_with_that_move_but_no_barrier_eV": {"HSE06, relaxed": 1.22}}}, "search": "22 relaxations at neighbouring places, 23 NEBs and 20 saddles, some of which may be the same", "hops": [{"hop": "the spare oxide ion moves on", "the_spare's_place_moves,_whichever_O_takes_it,_by_Å": 4.07, "saddles_on_the_way": 2, "film's_change": {"furthest_move": "O by 1.79 Å", "move_over_0.5_Å": "5 O", "bonds_broken": "4 In–O and 4 Zn–O", "bonds_made": "3 In–O and 2 Zn–O"}, "saddle": {"its_unstable_mode_moves_most": "O", "moving_O's_metals": "In at 2.07 Å (5 O), In at 2.09 Å (5 O), In at 2.46 Å (5 O)", "atoms_within_3.5_Å_of_the_moving_O_xyz": "O 0.00 0.00 0.00; In -0.31 1.92 -0.69; In 0.85 -1.68 0.90; In -0.01 -1.04 -2.23; O -0.23 -2.47 -0.78; In -2.59 0.18 0.91; O -0.75 0.87 -2.53; O 0.14 2.69 1.38; O -2.39 1.91 -0.41; O 1.12 -0.68 2.83; O -1.63 0.84 2.56; In 0.28 1.32 3.00; Zn 2.09 2.55 0.88; O -3.10 -1.47 -0.27; O 2.05 -0.97 -2.60", "imaginary_wavenumber_cm⁻¹": 100}, "end": {"it_is": "an oxide ion", "its_anions": [{"atom": "O", "its_metals_(and_how_many_O_each_has)": "In at 2.12 Å (5 O), In at 2.12 Å (5 O), In at 2.24 Å (6 O), In at 2.52 Å (6 O)", "Bader_charge_e": -1.3}]}, "end_over_the_start_eV": {"r²SCAN": 0.85, "HSE06": 0.94, "DD-PBE0": 0.94, "HISS": 1.01, "HSE06, relaxed": 0.88}, "barrier_eV": {"r²SCAN": 1.21, "HSE06": 1.29, "DD-PBE0": 1.29, "HISS": 1.39, "HSE06, relaxed": 1.26}, "barrier's_range_across_methods": {"eV": 0.18, "percent_of_their_mean": 14}, "zero-point_change_eV": -0.02, "other_saddles_that_slow_it": [{"over_r²SCAN's_highest_eV": {"r²SCAN": -0.15, "HSE06": -0.17, "DD-PBE0": -0.17, "HISS": -0.2}, "imaginary_wavenumber_cm⁻¹": 68, "zero-point_change_eV": 0.0, "prefactor_THz": {"100 °C": 7.0, "250 °C": 7.2, "400 °C": 7.3}}], "rates": {"100 °C": {"prefactor_THz": 130.0, "log10_of_the_rate_per_second": {"r²SCAN": -2.3, "HSE06": -3.3, "DD-PBE0": -3.4, "HISS": -4.6, "HSE06, relaxed": -3.0}, "range_in_decades": 2.3}, "250 °C": {"prefactor_THz": 130.0, "log10_of_the_rate_per_second": {"r²SCAN": 2.3, "HSE06": 1.6, "DD-PBE0": 1.5, "HISS": 0.7, "HSE06, relaxed": 1.8}, "range_in_decades": 1.6}, "400 °C": {"prefactor_THz": 140.0, "log10_of_the_rate_per_second": {"r²SCAN": 4.7, "HSE06": 4.2, "DD-PBE0": 4.2, "HISS": 3.6, "HSE06, relaxed": 4.4}, "range_in_decades": 1.1}}, "notes": ["Its rates count the other saddle given too, while the barrier and the prefactor beside them are those of r²SCAN's highest alone. A height over it is from single points at both saddles, as the search left them, with spin tested only at a narrow gap. Relaxed HSE06 takes HSE06's."]}, {"hop": "the spare oxide ion moves on", "the_spare's_place_moves,_whichever_O_takes_it,_by_Å": 4.03, "saddles_on_the_way": 3, "film's_change": {"furthest_move": "O by 4.03 Å", "move_over_0.5_Å": "4 O, 1 In and 2 Zn", "bonds_broken": "1 In–O and 2 Zn–O", "bonds_made": "2 In–O and 5 Zn–O"}, "saddle": {"its_unstable_mode_moves_most": "O", "moving_O's_metals": "Zn at 2.00 Å (4 O), In at 2.09 Å (6 O), In at 2.25 Å (6 O), Zn at 2.39 Å (5 O)", "atoms_within_3.5_Å_of_the_moving_O_xyz": "O 0.00 0.00 0.00; Zn 0.81 -0.94 1.57; In -0.34 0.09 -2.06; In 1.78 1.39 0.04; Zn -2.23 -0.82 0.28; O 1.04 0.96 2.02; O -1.45 -1.63 -1.52; O 0.56 2.05 -1.68; Zn -0.50 -2.87 -0.44; O 1.04 -2.74 0.71; O -2.26 0.34 1.99; In -0.82 2.01 2.36; O 3.12 -0.86 -0.30; O -1.73 -2.53 1.24; O 1.63 -0.50 -2.95", "imaginary_wavenumber_cm⁻¹": 74}, "end": {"it_is": "an oxide ion", "its_anions": [{"atom": "O", "its_metals_(and_how_many_O_each_has)": "Zn at 1.98 Å (5 O), In at 2.10 Å (6 O), In at 2.17 Å (6 O)", "Bader_charge_e": -1.29}]}, "end_over_the_start_eV": {"r²SCAN": 0.68, "HSE06": 0.8, "DD-PBE0": 0.81, "HISS": 0.93, "HSE06, relaxed": 0.79}, "barrier_eV": {"r²SCAN": 1.29, "HSE06": 1.45, "DD-PBE0": 1.46, "HISS": 1.68, "HSE06, relaxed": 1.43}, "barrier's_range_across_methods": {"eV": 0.38, "percent_of_their_mean": 26}, "zero-point_change_eV": -0.05, "rates": {"100 °C": {"prefactor_THz": 73.0, "log10_of_the_rate_per_second": {"r²SCAN": -3.6, "HSE06": -5.8, "DD-PBE0": -5.9, "HISS": -8.8, "HSE06, relaxed": -5.4}, "range_in_decades": 5.2}, "250 °C": {"prefactor_THz": 63.0, "log10_of_the_rate_per_second": {"r²SCAN": 1.3, "HSE06": -0.2, "DD-PBE0": -0.3, "HISS": -2.4, "HSE06, relaxed": 0.1}, "range_in_decades": 3.7}, "400 °C": {"prefactor_THz": 59.0, "log10_of_the_rate_per_second": {"r²SCAN": 4.1, "HSE06": 2.9, "DD-PBE0": 2.8, "HISS": 1.2, "HSE06, relaxed": 3.1}, "range_in_decades": 2.9}}}], "barriers_of_the_other_hops_that_were_found,_in_r²SCAN_at_the_lower_cutoff_eV": [1.66, 1.72, 1.91], "notes": ["In relaxed HSE06, another charge's lowest form lies under the top of every hop that was found, so it may sooner change its charge. Doing so in place may take more."]}, {"charge": "0", "start": {"it_is": "a peroxide ion", "bonds": ["O–O at 1.495 Å"], "its_anions": [{"atom": "O", "its_metals_(and_how_many_O_each_has)": "In at 2.21 Å (7 O), In at 2.35 Å (6 O), In at 2.47 Å (6 O)", "Bader_charge_e": -0.7}, {"atom": "O", "its_metals_(and_how_many_O_each_has)": "In at 2.11 Å (5 O), In at 2.24 Å (6 O), In at 2.45 Å (7 O)", "Bader_charge_e": -0.74}]}, "other_charges'_lowest_forms,_with_electrons_at_the_conduction_edge": {"−1": {"away_Å": 4.5, "over_this_start,_with_that_move_but_no_barrier_eV": {"HSE06, relaxed": -0.44}}, "−2": {"away_Å": 4.7, "over_this_start,_with_that_move_but_no_barrier_eV": {"r²SCAN": -1.21, "HSE06": -1.59, "DD-PBE0": -2.24, "HISS": -2.59, "HSE06, relaxed": -1.66}}}, "search": "36 relaxations at neighbouring places, 14 NEBs and 18 saddles, some of which may be the same", "hops": [{"hop": "the O–O bond passes to another pair of O", "saddles_on_the_way": 1, "film's_change": {"furthest_move": "O by 1.06 Å", "move_over_0.5_Å": "2 O", "bonds_broken": "1 Zn–O"}, "saddle": {"its_unstable_mode_moves_most": "O", "bonds": ["O–O at 1.942 Å"], "its_anions": [{"atom": "O", "its_metals_(and_how_many_O_each_has)": "In at 2.22 Å (6 O), In at 2.22 Å (6 O), In at 2.44 Å (6 O)", "Bader_charge_e": -0.71}, {"atom": "O", "its_metals_(and_how_many_O_each_has)": "In at 2.11 Å (5 O), In at 2.19 Å (6 O), In at 2.37 Å (6 O)", "Bader_charge_e": -0.98}], "moving_O's_metals": "In at 2.22 Å (6 O), In at 2.22 Å (6 O), In at 2.44 Å (6 O)", "atoms_within_3.5_Å_of_the_moving_O_xyz": "O 0.00 0.00 0.00; O 0.62 -1.40 -1.19; O -0.57 1.15 1.73; In -2.09 0.69 0.29; In 2.00 -0.87 0.43; In 0.63 2.12 -1.04; O 0.47 -2.26 1.43; O 2.46 1.09 -0.49; O -2.49 -1.05 -0.79; In -1.50 -2.46 0.63; O -1.48 2.42 -0.93; O -2.31 -0.76 1.90; O 2.10 0.03 2.40; O 0.23 1.24 -2.96; In 0.75 -0.74 -3.19; In 1.12 1.99 2.59", "imaginary_wavenumber_cm⁻¹": 334}, "end": {"it_is": "a peroxide ion", "bonds": ["O–O at 1.509 Å"], "its_anions": [{"atom": "O", "its_metals_(and_how_many_O_each_has)": "In at 2.23 Å (6 O), In at 2.24 Å (6 O), In at 2.37 Å (6 O)", "Bader_charge_e": -0.72}, {"atom": "O", "its_metals_(and_how_many_O_each_has)": "In at 2.13 Å (5 O), In at 2.27 Å (6 O)", "Bader_charge_e": -0.74}]}, "end_over_the_start_eV": {"r²SCAN": 0.77, "HSE06": 0.76, "DD-PBE0": 0.77, "HISS": 0.79, "HSE06, relaxed": 0.76}, "barrier_eV": {"r²SCAN": 1.29, "HSE06": 1.75, "DD-PBE0": 1.77, "HISS": 2.08, "HSE06, relaxed": 1.75}, "barrier's_range_across_methods": {"eV": 0.79, "percent_of_their_mean": 46}, "zero-point_change_eV": -0.05, "rates": {"100 °C": {"prefactor_THz": 27.0, "log10_of_the_rate_per_second": {"r²SCAN": -4.0, "HSE06": -10.1, "DD-PBE0": -10.5, "HISS": -14.7, "HSE06, relaxed": -10.3}, "range_in_decades": 10.7}, "250 °C": {"prefactor_THz": 21.0, "log10_of_the_rate_per_second": {"r²SCAN": 0.9, "HSE06": -3.5, "DD-PBE0": -3.8, "HISS": -6.7, "HSE06, relaxed": -3.6}, "range_in_decades": 7.6}, "400 °C": {"prefactor_THz": 19.0, "log10_of_the_rate_per_second": {"r²SCAN": 3.6, "HSE06": 0.2, "DD-PBE0": 0.0, "HISS": -2.3, "HSE06, relaxed": 0.2}, "range_in_decades": 5.9}}, "notes": ["At the saddle, in HISS, it's at least partly spin-polarised, though the structure was found without spin."]}], "barriers_of_the_other_hops_that_were_found,_in_r²SCAN_at_the_lower_cutoff_eV": [1.35, 1.38, 1.78, 1.84, 1.94, 1.94, 1.99], "notes": ["In r²SCAN, HSE06, DD-PBE0, HISS and relaxed HSE06, another charge's lowest form lies under the top of every hop that was found, so it may sooner change its charge in a film that has free electrons. Doing so in place may take more."]}], "note_on_the_runs": "A run of rough relaxations has up to four, with the time of all and the steps of the longest.", "run_times": ["rough r²SCAN relaxations of a search, in our DFT code, 15 runs (169 atoms): 388 to 2,636 s each on 4 vCPUs (AMD EPYC, AMD EPYC 9755, Intel Xeon).", "rough r²SCAN bands, with their saddles and descents, in our DFT code, 37 runs (169 atoms): 225 to 4,945 s each on 4 vCPUs (AMD EPYC, AMD EPYC 9755, Intel Xeon).", "r²SCAN saddle search and single point, in our DFT code, 3 runs (169 atoms): 219 to 820 s each on 8 vCPUs (AMD EPYC, Intel Xeon).", "single points in HSE06, DD-PBE0, HISS, with the search for lower states, in our DFT code, 3 runs (169 atoms): 40 to 250 s each on one H100.", "HSE06 saddle search and single point, in our DFT code, 3 runs (169 atoms): 40 to 45 s each on one H100.", "r²SCAN relaxation and single point, in our DFT code, 3 runs (169 atoms): 166 to 660 s each on 8 vCPUs (AMD EPYC, Intel Xeon).", "single points in HSE06, DD-PBE0, HISS, with the search for lower states, in our DFT code, 3 runs (169 atoms): 941 to 980 s each on 16 vCPUs (AMD EPYC).", "HSE06 relaxation and single point, in our DFT code, 2 runs (169 atoms): 27 to 30 s each on one H100.", "the whole cell's rough r²SCAN force constants, by finite differences, in our DFT code, 6 runs (169 atoms): 194 to 251 s each on one H100.", "HSE06 relaxation and single point, in our DFT code (169 atoms): 635 s on 16 vCPUs (AMD EPYC).", "single points in r²SCAN, HSE06, DD-PBE0, HISS, with the search for lower states, in our DFT code, 2 runs (169 atoms): 39 to 51 s each on one H100."]}